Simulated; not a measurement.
{"series": "The ideal strength of diamond-cubic crystals in tension along [1 1 1]", "what_changes": "the crystal", "about": "These values are gathered from the members' own records, and the series may have further members that aren't given here. A pair of members is compared in the methods that have both. The methods disagree on it if two put it in opposite orders, each by more than any stated margin, and it's otherwise too close to tell if one is within that margin. Signs are counted likewise. A percentage is null where the mean size is within the margin. Agreement between methods doesn't show that they're right.", "quantities": [{"quantity": "the peak stress, in GPa", "methods_and_checks": ["The ideal strength is the first peak of the true stress against the engineering strain, along a path that keeps the cell's periodicity and the symmetry that the load leaves. It is an upper bound for a crystal with no defects, and real ones usually fail far below it. Each functional followed its own path in VASP 6.6.1 (a patched build), but any value of HSE06's is an estimate from a single point. On the cases calculated so far, the main method missed its check against published measurements, most of them taken from abstracts or at second hand: the limit in tension should be at least the strength of the best whiskers, nanowires and sheets, and was 2.4 times that at the median of 31 axes. But it was over 10% below in 5, mostly fcc metals along [1 1 0], whose measurements are themselves doubtful. Over all, the order was right in 84% of the pairs whose measurements differ by over 30%."], "members": [{"member": "diamond-cubic C", "r2SCAN": 86.4, "PBEsol": 88.6, "RPBE": 79.1, "HSE06": 97.3}, {"member": "diamond-cubic Si", "r2SCAN": 21.4, "PBEsol": 20.3, "RPBE": 18.4, "HSE06": 22.4}, {"member": "diamond-cubic Ge", "note": "HSE06's estimate is rough, since on its coarser k-mesh the same estimate of r²SCAN's own stress is 8% off.", "r2SCAN": 14.5, "PBEsol": 13.7, "RPBE": 10.9, "HSE06": 15.1}], "agreement": {"margin": 0.2, "all methods": {"on_each_member's_sign": {"agree": 3, "disagree": 0}, "on_each_pair's_order": {"agree": 3, "disagree": 0}}, "PBEsol against r2SCAN": {"on_each_member's_sign": {"agree": 3, "disagree": 0}, "on_each_pair's_order": {"agree": 3, "disagree": 0}, "mean_difference": 0.1, "mean_absolute_difference_as_percent_of_the_mean_size": 3.4, "mean_absolute_difference_in_changes_between_members_as_percent_of_their_mean_size": 4.6}, "RPBE against r2SCAN": {"on_each_member's_sign": {"agree": 3, "disagree": 0}, "on_each_pair's_order": {"agree": 3, "disagree": 0}, "mean_difference": -4.63, "mean_absolute_difference_as_percent_of_the_mean_size": 11.4, "mean_absolute_difference_in_changes_between_members_as_percent_of_their_mean_size": 6.0}, "HSE06 against r2SCAN": {"on_each_member's_sign": {"agree": 3, "disagree": 0}, "on_each_pair's_order": {"agree": 3, "disagree": 0}, "mean_difference": 4.17, "mean_absolute_difference_as_percent_of_the_mean_size": 10.2, "mean_absolute_difference_in_changes_between_members_as_percent_of_their_mean_size": 14.3}}}, {"quantity": "the strain at the peak, in per cent", "methods_and_checks": ["The ideal strength is the first peak of the true stress against the engineering strain, along a path that keeps the cell's periodicity and the symmetry that the load leaves. It is an upper bound for a crystal with no defects, and real ones usually fail far below it. Each functional followed its own path in VASP 6.6.1 (a patched build), but any value of HSE06's is an estimate from a single point. On the cases calculated so far, the main method missed its check against published measurements, most of them taken from abstracts or at second hand: the limit in tension should be at least the strength of the best whiskers, nanowires and sheets, and was 2.4 times that at the median of 31 axes. But it was over 10% below in 5, mostly fcc metals along [1 1 0], whose measurements are themselves doubtful. Over all, the order was right in 84% of the pairs whose measurements differ by over 30%."], "members": [{"member": "diamond-cubic C", "r2SCAN": 12.5, "PBEsol": 13.8, "RPBE": 12.5}, {"member": "diamond-cubic Si", "r2SCAN": 17.5, "PBEsol": 20.0, "RPBE": 17.5}, {"member": "diamond-cubic Ge", "note": "HSE06's estimate is rough, since on its coarser k-mesh the same estimate of r²SCAN's own stress is 8% off.", "r2SCAN": 17.5, "PBEsol": 18.7, "RPBE": 17.5}], "agreement": {"margin": 2.0, "all methods": {"on_each_member's_sign": {"agree": 3, "disagree": 0}, "on_each_pair's_order": {"agree": 2, "disagree": 0, "too_close_to_tell": 1}}, "PBEsol against r2SCAN": {"on_each_member's_sign": {"agree": 3, "disagree": 0}, "on_each_pair's_order": {"agree": 2, "disagree": 0, "too_close_to_tell": 1}, "mean_difference": 1.67, "mean_absolute_difference_as_percent_of_the_mean_size": 10.5, "mean_absolute_difference_in_changes_between_members_as_percent_of_their_mean_size": 26.0}, "RPBE against r2SCAN": {"on_each_member's_sign": {"agree": 3, "disagree": 0}, "on_each_pair's_order": {"agree": 2, "disagree": 0, "too_close_to_tell": 1}, "mean_difference": 0.0, "mean_absolute_difference_as_percent_of_the_mean_size": 0.0, "mean_absolute_difference_in_changes_between_members_as_percent_of_their_mean_size": 0.0}}}]}